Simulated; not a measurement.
{"formula": "EuAg3P2S8", "space_group": "C2/c", "property": "Bader charges", "method": {"name": "r²SCAN, with Bader's analysis of the density", "program": "our DFT code", "known_error": "In our tests on over 100 crystals, our DFT code's and VASP's mean charges of an element differed by 0.01 e in the median, and by about 0.3 e at most, in perchlorates, where our DFT code's match a calculation with all the electrons."}, "notes": ["Sites are numbered by element in the order of the structure's list, and are given only where an element's atoms differ by 0.05 e or more.", "A Bader charge is not an oxidation state: in a salt it's usually smaller, and in an alloy it also counts how the atoms share the space.", "Our own script averages the atoms' charges, and gives any maximum of the density on a bond between two like atoms of a non-metal or metalloid to those atoms.", "Electrons between the atoms, as in an electride, count as an atom's unless the density has a maximum there.", "The remaining notes are on the crystal's structure and ground state.", "r²SCAN can make the volume of a compound of divalent Eu 5% too small.", "r²SCAN can choose the wrong magnetic order in a metal."], "caution": "The crystal's structure or ground state is in some doubt; see the notes after the results.", "values": {"mean_charges_e": {"Ag": 0.49, "Eu": 1.74, "P": 1.56, "S": -0.79}, "charges_of_unlike_sites_e": {"Ag1": 0.44, "Ag2": 0.51, "S1": -0.85, "S2": -0.69, "S3": -0.8, "S4": -0.81}, "mean_basin_volumes_Å3": {"Ag": 20.1, "Eu": 18.3, "P": 10.2, "S": 27.4}}, "structure": {"cell": {"a": 16.925, "b": 9.411, "c": 9.568, "beta": 123.32}, "sites": [["Ag", "4e", 0, 0.072, 0.25], ["Ag", "8f", 0.1487, 0.1094, 0.7649], ["Eu", "4e", 0, 0.4637, 0.25], ["P", "8f", 0.0995, 0.2527, 0.0673], ["S", "8f", 0.0407, 0.315, 0.5784], ["S", "8f", 0.1261, 0.0518, 0.0168], ["S", "8f", 0.138, 0.2489, 0.31], ["S", "8f", 0.1725, 0.4013, 0.0282]], "relaxed_in": "r²SCAN", "starting_structure": "a guess, made by putting other elements into another crystal's structure, and relaxing or resizing it with learned potentials"}, "ground_state": {"method": "r²SCAN", "program": "our DFT code", "energy_above_hull_meV_per_atom": 2, "magnetic_order": "ferromagnetic", "kind_of_order_is_decided_in_this_method": false}, "notes_on_the_results": {"notes": ["The remaining notes are on the crystal's structure and ground state.", "The magnetic order is undecided, since the lowest states are too close to rank with confidence.", "The ground state's Fermi level lies about 0.2 eV below a gap of about 2.3 eV, with 2 holes between them for every 28 atoms. r²SCAN puts europium's filled 4f states too high, which often closes a gap, and then makes its magnetic order unreliable. In that functional the crystal's electrons nearly fill whole bands, so the real one may well be a semiconductor."]}, "run_times": {"this_property": ["Our DFT code, r²SCAN single point with Bader charges (28 atoms, 6×6×6 k-mesh, spin-polarised): 5.7 min on 16 vCPUs (Intel Xeon)."]}}